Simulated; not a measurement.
{"material": "I4₁/amd TaBO₄(110) on C2/c ZnSiO₃(100)", "family": "junctions of semiconductors and insulators", "design": {"substrate": "ZnSiO3", "film": "TaBO4", "fit": 1}, "method": "One abrupt interface between two stoichiometric slabs in vacuum, at 0 K, with the film strained to the substrate. Indices are on the axes of each space group's standard setting. Each crystal was relaxed beforehand in r²SCAN+rVV10 in VASP. The learned potential PET-MAD ranked its faces and endings, and with D3 chose the arrangement, and but for magnetic metals and some other magnets set the film's thinning and inner displacements and each slab's far face, which DFT holds as they are. r²SCAN+rVV10 in our DFT code (PAW, 480 eV, dipole correction) relaxed up to 6 Å on each side of the interface, and the same atoms of each slab alone, for up to three pairs of endings. The values are those of the pair with the highest work of separation less the cost of its two cuts, which is the potential's less what the bare slabs gain in DFT. That pair's bare substrate is then looked up in a table, made once beforehand, of the slabs that this library's calculations relaxed for the same cut of that face. The lowest in the same cell and on the same k-mesh is taken, unless one on another mesh, or in a smaller cell that tiles this one, is clearly lower. Any with more paired anions is passed over. The table's slab is run as it stands, in this cell and on this k-mesh, and here it's 0.21 J/m² lower than the search's own. So the work of separation, the substrate's bare levels and the dipole are that slab's. The bare film is the search's own, and may not be its lowest. The field that carries the joined cell's band edges to the interface is still fitted with the search's own slab. Band edges are those of the unstrained bulk crystals in HSE06, plus any spin–orbit shift, lined up by the atoms' potentials in each slab's middle, and followed to the interface along any field there. The spin–orbit shifts of ZnSiO₃ and TaBO₄ are from r²SCAN in VASP.", "check_against_measurements": {"summary": "The valence offsets were compared with published measurements on 103 pairs, whatever face was measured, and the conduction offsets on 40, many of them derived from measured gaps. They were 0.91 and 0.93 eV off (root mean square). Half of the valence offsets were within 0.38 eV, but 19 missed by over 1 eV, and the worst by 3.9 eV. Sorted afterwards, those with a face that is said to be made neutral by a partly filled plane, or with a warning of a field, did no better than predicting no change, and those with a gap of over 6 eV were about 1.2 eV off. The work and the dipole are unchecked. About a fifth of the library was added after this comparison: most of its magnets, ordered alloys and semimetals, every crystal of over 24 atoms, and those with Pr, Nd or a noble gas.", "properties": {"valence offset": {"bar": "missed, with a mean error in a change of 0.92 eV, against a bar of 0.35 and 1.76 for predicting no change", "least_change_taken_as_resolved": "0.95 eV"}, "conduction offset": {"bar": "missed, with a mean error in a change of 0.70 eV, against a bar of 0.35 and 1.42 for predicting no change", "least_change_taken_as_resolved": "0.95 eV"}}}, "warnings": ["Nothing tests how far the two crystals would react in time, or whether this interface could be grown. Other faces, endings or oxygen contents can give very different values."], "caution": "Some of these results are doubtful; see the notes after them.", "substrate": {"formula": "ZnSiO3", "space_group": "C2/c", "lattice_lengths_A": [9.714, 9.108, 5.284], "face": "(100)", "cells_in_the_ending": 1, "outer_planes_before_relaxing": "Zn₂, O₆ at 1.2 Å, Si₂ at 1.8 Å, Si₂ at 2.8 Å (the cut goes through a plane of Zn₄, and leaves it partly filled, with Zn₂)", "on_the_relaxed_bare_face": "each element's outermost atom lies at a depth of 0.0 Å for Zn, 0.3 Å for O and 1.0 Å for Si", "hse06_gap_eV": 5.55, "r2scan_rvv10_gap_without_spin_orbit_coupling_eV": 4.15, "spin_orbit_coupling_included": true, "bare_ionisation_energy_eV": 7.52, "bare_electron_affinity_eV": 1.97}, "film": {"formula": "TaBO4", "space_group": "I4_1/amd", "lattice_lengths_A": [6.203, 6.203, 5.486], "face": "(110)", "cells_in_the_ending": 1, "outer_planes_before_relaxing": "O₂, TaB at 0.8 Å, O₂ at 1.6 Å, O₂ at 2.2 Å", "on_the_relaxed_bare_face": "each element's outermost atom lies at a depth of 0.0 Å for O, 0.7 Å for B and 1.0 Å for Ta", "note": "The lattice lengths are the unstrained crystal's, and the bare levels the strained film's.", "hse06_gap_eV": 5.28, "r2scan_rvv10_gap_without_spin_orbit_coupling_eV": 4.11, "spin_orbit_coupling_included": true, "bare_ionisation_energy_eV": 9.49, "bare_electron_affinity_eV": 4.21}, "fit": "2 cells of TaBO₄(110) on 1 of ZnSiO₃(100), with [001] along [001], in 48.1 Å² and 176 atoms; the film is strained by +3.8% and −3.7% in the plane and −0.1% along its normal", "values": {"valence_offset_eV": -0.91, "conduction_offset_eV": -1.18, "work_of_separation_J_per_m2": 0.56, "shortest_distance_across_A": 2.0, "interface_dipole_eV": 1.06, "alignment": "staggered (type II), with the lower conduction edge in TaBO₄ and the higher valence edge in ZnSiO₃"}, "standard_errors": {}, "definitions": {"valence_offset_eV": "The film's valence edge less the substrate's.", "conduction_offset_eV": "The film's conduction edge less the substrate's.", "work_of_separation_J_per_m2": "The energy to part the interface into two relaxed slabs, with the film still strained.", "shortest_distance_across_A": "The shortest distance between an atom of the substrate and one of the film.", "interface_dipole_eV": "How far joining raises the film's levels against the substrate's, from where a common vacuum level puts them."}, "search": ["the learned potential PET-MAD, with D3's dispersion, relaxed 32 placings, and has a work of separation of 0.76 J/m² for this one, against its own bare slabs", "ZnSiO₃ ends, before relaxing and in one cell of its face, in Zn₂, O₆ at 1.2 Å, Si₂ at 1.8 Å, Si₂ at 2.8 Å (the cut goes through a plane of Zn₄, and leaves it partly filled, with Zn₂)", "TaBO₄ ends, before relaxing and in one cell of its face, in O₂, TaB at 0.8 Å, O₂ at 1.6 Å, O₂ at 2.2 Å"], "other_endings": [], "bonding": "shortest distance across 2.00 Å (O–Zn, the film's atom first); contacts within 1.17 times their covalent radii and 0.7 Å of both atoms' shortest: O–Zn 4.2 per nm² at 2.00–2.11 Å, Ta–O 2.1 per nm² at 2.16 Å", "structure": {"cell_A": [[5.284, 0.0, 0.0], [0.0, 9.108, 0.0], [0.0, 0.0, 50.4]], "symbols": "Zn Zn O O O O O O Si Si Si Si O O O O O O Zn Zn Zn Zn O O O O O O Si Si Si Si O O O O O O Zn Zn Zn Zn O O O O O O Si Si Si Si O O O O O O Zn Zn Zn Zn O O O O O O Si Si Si Si O O O O O O Zn Zn O O Ta B O O O O Ta B O O O O Ta B O O O O Ta B O O O O Ta B O O O O Ta B O O O O Ta B O O O O Ta B O O O O Ta B O O O O Ta B O O O O Ta B O O O O Ta B O O O O Ta B O O O O Ta B O O O O Ta B O O O O Ta B O O", "substrate_atoms": 80, "positions_from_the_learned_potential_A": [[5.17, 0.92, 7.48], [0.04, 6.56, 7.81], [0.85, 2.44, 7.81], [3.46, 6.56, 7.77], [3.38, 0.82, 7.96], [0.7, 8.33, 8.01], [4.05, 4.09, 8.1], [1.33, 5.0, 8.06], [0.3, 3.71, 8.54], [2.95, 5.25, 8.51], [3.31, 0.79, 9.54], [0.71, 8.4, 9.65], [4.83, 0.36, 10.1], [2.2, 8.81, 10.12], [0.36, 3.78, 10.18], [2.96, 5.3, 10.15], [2.93, 2.17, 10.3], [0.28, 6.93, 10.21], [1.37, 5.46, 11.35], [4.0, 3.56, 11.31], [1.35, 2.39, 11.31], [3.98, 6.66, 11.28], [2.46, 6.9, 12.43], [5.1, 2.2, 12.43], [4.99, 5.33, 12.44], [2.35, 3.78, 12.44], [0.68, 8.85, 12.61], [3.32, 0.26, 12.61], [2.15, 8.33, 13.11], [4.79, 0.77, 13.11], [4.99, 5.33, 14.08], [2.35, 3.78, 14.08], [1.17, 4.81, 14.57], [3.81, 4.3, 14.57], [2.14, 8.34, 14.74], [4.78, 0.77, 14.74], [4.68, 6.76, 14.76], [2.04, 2.35, 14.76], [3.12, 0.95, 15.86], [0.48, 8.16, 15.86], [3.12, 6.95, 15.86], [0.48, 2.15, 15.86], [4.2, 2.35, 16.96], [1.56, 6.76, 16.96], [1.45, 0.77, 16.98], [4.09, 8.34, 16.98], [2.42, 4.3, 17.15], [5.07, 4.81, 17.15], [3.89, 3.78, 17.64], [1.25, 5.33, 17.64], [1.45, 0.77, 18.61], [4.09, 8.33, 18.61], [2.91, 0.26, 19.1], [0.27, 8.85, 19.1], [3.91, 3.79, 19.27], [1.23, 5.28, 19.28], [1.15, 2.21, 19.28], [3.71, 6.9, 19.25], [4.79, 5.56, 20.27], [2.22, 3.55, 20.49], [4.91, 2.41, 20.43], [2.19, 6.7, 20.43], [0.6, 6.73, 21.49], [3.3, 2.11, 21.37], [3.18, 5.19, 21.46], [0.66, 3.28, 21.92], [4.31, 8.8, 21.51], [1.68, 9.04, 21.46], [0.44, 8.22, 22.16], [3.06, 0.62, 21.97], [3.27, 5.41, 23.09], [0.62, 3.77, 23.46], [4.74, 4.9, 23.61], [2.23, 4.19, 23.72], [0.43, 8.41, 23.73], [3.05, 0.77, 23.57], [2.94, 6.86, 23.57], [0.06, 2.74, 24.69], [3.96, 8.3, 24.41], [3.36, 2.52, 24.19], [0.56, 9.1, 42.92], [0.19, 3.41, 42.92], [4.34, 8.53, 41.89], [4.34, 3.98, 42.18], [0.84, 7.6, 41.3], [5.18, 4.9, 41.3], [3.92, 7.08, 40.58], [2.11, 5.42, 40.58], [0.37, 6.25, 39.83], [3.01, 6.25, 39.78], [3.94, 5.46, 39.01], [2.08, 7.04, 39.01], [0.76, 4.76, 38.43], [5.26, 7.74, 38.42], [4.33, 3.98, 37.63], [4.33, 8.53, 37.63], [0.76, 3.18, 36.83], [5.26, 0.22, 36.84], [1.29, 7.06, 36.23], [4.73, 5.45, 36.24], [3.01, 6.25, 35.44], [0.37, 6.25, 35.44], [1.29, 5.47, 34.64], [4.72, 7.03, 34.63], [0.76, 0.2, 34.05], [5.26, 3.19, 34.05], [4.33, 8.53, 33.25], [4.33, 3.97, 33.25], [0.76, 7.73, 32.45], [5.26, 4.78, 32.46], [3.93, 7.06, 31.85], [2.09, 5.45, 31.86], [0.37, 6.25, 31.06], [3.01, 6.25, 31.06], [3.94, 5.45, 30.26], [2.08, 7.03, 30.25], [0.77, 4.72, 29.66], [5.23, 7.75, 29.68], [4.36, 3.94, 28.85], [4.34, 8.58, 28.88], [0.81, 3.16, 28.01], [5.26, 0.29, 28.13], [1.19, 7.18, 27.44], [4.77, 5.34, 27.41], [2.95, 6.26, 26.86], [0.34, 6.27, 26.58], [1.44, 5.66, 25.86], [4.49, 6.89, 25.86], [3.2, 4.54, 42.92], [2.83, 7.96, 42.92], [1.7, 3.98, 41.89], [1.69, 8.53, 42.18], [3.48, 3.04, 41.3], [2.54, 0.35, 41.3], [1.28, 2.53, 40.58], [4.75, 0.87, 40.58], [3.01, 1.7, 39.83], [0.37, 1.7, 39.78], [1.3, 0.91, 39.01], [4.72, 2.48, 39.01], [3.41, 0.21, 38.43], [2.61, 3.18, 38.42], [1.69, 8.53, 37.63], [1.69, 3.97, 37.63], [3.41, 7.73, 36.83], [2.61, 4.78, 36.84], [3.93, 2.5, 36.23], [2.09, 0.9, 36.24], [0.37, 1.7, 35.44], [3.01, 1.7, 35.44], [3.94, 0.91, 34.64], [2.08, 2.47, 34.63], [3.4, 4.75, 34.05], [2.62, 7.74, 34.05], [1.69, 3.98, 33.25], [1.69, 8.53, 33.25], [3.41, 3.18, 32.45], [2.61, 0.22, 32.46], [1.29, 2.5, 31.85], [4.73, 0.9, 31.86], [3.01, 1.7, 31.06], [0.37, 1.7, 31.06], [1.29, 0.9, 30.29], [4.74, 2.49, 30.25], [3.39, 0.25, 29.66], [2.63, 3.14, 29.63], [1.65, 8.56, 28.88], [1.7, 3.94, 28.87], [3.39, 7.75, 28.1], [2.62, 4.77, 28.11], [3.98, 2.53, 27.39], [2.09, 0.81, 27.39], [0.44, 1.78, 26.57], [3.11, 1.57, 26.65], [4.14, 0.8, 25.95], [2.21, 2.3, 25.79]], "relaxed_positions_A": [[5.17, 0.92, 7.48], [0.04, 6.56, 7.81], [0.85, 2.44, 7.81], [3.46, 6.56, 7.77], [3.38, 0.82, 7.96], [0.7, 8.33, 8.01], [4.05, 4.09, 8.1], [1.33, 5.0, 8.06], [0.3, 3.71, 8.54], [2.95, 5.25, 8.51], [3.31, 0.79, 9.54], [0.71, 8.4, 9.65], [4.83, 0.36, 10.1], [2.2, 8.81, 10.12], [0.36, 3.78, 10.18], [2.96, 5.3, 10.15], [2.93, 2.17, 10.3], [0.28, 6.93, 10.21], [1.37, 5.46, 11.35], [4.0, 3.56, 11.31], [1.35, 2.39, 11.31], [3.98, 6.66, 11.28], [2.46, 6.9, 12.43], [5.1, 2.2, 12.43], [4.99, 5.33, 12.44], [2.35, 3.78, 12.44], [0.68, 8.85, 12.61], [3.32, 0.26, 12.61], [2.15, 8.33, 13.11], [4.79, 0.77, 13.11], [4.99, 5.33, 14.08], [2.35, 3.78, 14.08], [1.17, 4.81, 14.57], [3.81, 4.3, 14.57], [2.14, 8.34, 14.74], [4.78, 0.77, 14.74], [4.68, 6.76, 14.76], [2.04, 2.35, 14.76], [3.12, 0.95, 15.86], [0.48, 8.16, 15.86], [3.12, 6.95, 15.86], [0.48, 2.15, 15.86], [4.2, 2.35, 16.96], [1.56, 6.76, 16.96], [1.45, 0.77, 16.98], [4.09, 8.34, 16.98], [2.42, 4.3, 17.15], [5.07, 4.81, 17.15], [3.89, 3.78, 17.64], [1.25, 5.33, 17.64], [1.45, 0.77, 18.61], [4.09, 8.33, 18.61], [2.91, 0.26, 19.1], [0.27, 8.85, 19.1], [3.91, 3.8, 19.28], [1.23, 5.28, 19.28], [1.15, 2.21, 19.29], [3.72, 6.9, 19.26], [4.79, 5.56, 20.28], [2.21, 3.56, 20.47], [4.91, 2.41, 20.42], [2.18, 6.7, 20.41], [0.61, 6.75, 21.49], [3.3, 2.12, 21.38], [3.18, 5.22, 21.48], [0.65, 3.29, 21.91], [4.27, 8.78, 21.51], [1.64, 9.09, 21.45], [0.42, 8.23, 22.15], [3.03, 0.63, 21.96], [3.26, 5.4, 23.1], [0.61, 3.78, 23.45], [4.74, 4.9, 23.61], [2.23, 4.18, 23.71], [0.42, 8.43, 23.72], [3.01, 0.76, 23.57], [2.9, 6.82, 23.68], [0.06, 2.74, 24.67], [3.95, 8.3, 24.39], [3.37, 2.51, 24.16], [0.56, 9.09, 42.9], [0.19, 3.4, 42.9], [4.34, 8.52, 41.86], [4.34, 3.97, 42.16], [0.85, 7.59, 41.27], [5.19, 4.9, 41.27], [3.92, 7.08, 40.55], [2.11, 5.42, 40.55], [0.37, 6.24, 39.81], [3.02, 6.25, 39.76], [3.94, 5.46, 38.99], [2.09, 7.03, 38.99], [0.77, 4.75, 38.41], [5.26, 7.73, 38.4], [4.34, 3.97, 37.61], [4.34, 8.52, 37.61], [0.77, 3.17, 36.81], [5.26, 0.22, 36.82], [1.3, 7.05, 36.21], [4.73, 5.45, 36.22], [3.01, 6.24, 35.42], [0.37, 6.24, 35.42], [1.3, 5.46, 34.62], [4.73, 7.02, 34.61], [0.77, 0.19, 34.03], [5.26, 3.18, 34.03], [4.34, 8.52, 33.23], [4.34, 3.97, 33.23], [0.77, 7.73, 32.43], [5.26, 4.77, 32.44], [3.94, 7.05, 31.83], [2.09, 5.45, 31.83], [0.37, 6.24, 31.04], [3.01, 6.24, 31.04], [3.94, 5.44, 30.24], [2.08, 7.03, 30.24], [0.78, 4.73, 29.64], [5.24, 7.73, 29.65], [4.36, 3.94, 28.83], [4.34, 8.57, 28.85], [0.82, 3.16, 28.0], [5.27, 0.28, 28.11], [1.21, 7.17, 27.41], [4.76, 5.33, 27.39], [2.96, 6.25, 26.81], [0.35, 6.25, 26.57], [1.43, 5.61, 25.85], [4.51, 6.9, 25.85], [3.2, 4.54, 42.9], [2.84, 7.96, 42.9], [1.7, 3.97, 41.86], [1.7, 8.52, 42.16], [3.49, 3.04, 41.27], [2.55, 0.34, 41.27], [1.28, 2.52, 40.55], [4.75, 0.86, 40.55], [3.02, 1.69, 39.81], [0.37, 1.69, 39.76], [1.3, 0.9, 38.99], [4.73, 2.48, 38.99], [3.41, 0.2, 38.41], [2.62, 3.18, 38.4], [1.69, 8.52, 37.61], [1.69, 3.97, 37.61], [3.41, 7.73, 36.81], [2.62, 4.77, 36.82], [3.94, 2.49, 36.21], [2.09, 0.89, 36.22], [0.37, 1.69, 35.42], [3.01, 1.69, 35.42], [3.94, 0.91, 34.62], [2.09, 2.47, 34.61], [3.41, 4.75, 34.03], [2.62, 7.74, 34.03], [1.69, 3.97, 33.23], [1.69, 8.52, 33.23], [3.41, 3.17, 32.43], [2.62, 0.22, 32.44], [1.3, 2.49, 31.83], [4.73, 0.89, 31.83], [3.01, 1.69, 31.04], [0.37, 1.69, 31.04], [1.3, 0.89, 30.27], [4.74, 2.48, 30.23], [3.4, 0.24, 29.64], [2.63, 3.14, 29.61], [1.66, 8.54, 28.86], [1.7, 3.95, 28.85], [3.39, 7.74, 28.08], [2.63, 4.78, 28.1], [3.98, 2.53, 27.39], [2.09, 0.8, 27.37], [0.45, 1.78, 26.57], [3.11, 1.57, 26.64], [4.15, 0.81, 25.94], [2.22, 2.31, 25.78]], "largest_force_eV_per_A": 0.029}, "notes_on_the_results": {"warnings": ["ZnSiO₃'s bare levels, and so the dipole, are those of its partly filled plane, and may be far from a real surface's. So may the line-up, where the crystals hardly bond.", "Alone, the slab of ZnSiO₃ has rearranged, moving an atom of Zn by 2.8 Å. Its bare levels are that slab's, and the work is measured against it.", "The method joins the film to the table's slab again only where under 0.5 J/m² of work is left, so this joined cell is the search's own, and may not be the lowest. A lower one would have a higher work, and could have another line-up and dipole.", "The comparison with measurements had each search's own bare slabs and joined cell, so it doesn't test a work that is found this way."]}, "run_times": ["structure search with the learned potential PET-MAD and D3 (176 atoms): 753 s on 16 vCPUs (AMD EPYC).", "r²SCAN+rVV10 potentials and edges of a bulk crystal in our DFT code, 2 runs (12 to 20 atoms): 7 s each on 16 vCPUs (AMD EPYC).", "HSE06 band edges of a bulk crystal in our DFT code, 2 runs (12 to 20 atoms): 8 to 13 s each on 16 vCPUs (AMD EPYC).", "r²SCAN+rVV10 relaxation of a slab in our DFT code, 3 runs (80 to 176 atoms): 61 to 514 s each on 16 vCPUs (AMD EPYC, Intel Xeon).", "r²SCAN+rVV10 single point of a slab in our DFT code, 3 runs (80 to 176 atoms): 24 to 141 s each on 16 vCPUs (AMD EPYC, Intel Xeon).", "r²SCAN+rVV10 single point of the table's slab in our DFT code (80 atoms): 18 s on 16 vCPUs (AMD EPYC).", "HSE06 band edges of ZnSiO₃, at listed points and over the zone, in our DFT code (20 atoms): 12 s on 16 vCPUs (AMD EPYC).", "HSE06 band edges of TaBO₄, at listed points and over the zone, in our DFT code (12 atoms): 14 s on 16 vCPUs (Intel Xeon)."]}